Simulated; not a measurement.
{"formula": "FrSnSb", "space_group": "P6_3mc", "property": "orbital make-up of the electronic states", "method": {"name": "r²SCAN+rVV10, with Löwdin's projections of the states", "program": "our DFT code", "known_error": "In our tests on 61 crystals, our DFT code and VASP agreed within 0.05 eV on a centre and 1 point on a share nine times in ten, but another choice of orbitals often changes a share by 10 to 60% of itself, and typically moves a centre by 0.1 eV, or by 0.3 for an early metal's d and 0.7 for a metal's p."}, "notes": ["Our DFT code projects the states on free atoms' orbitals, made orthogonal by Löwdin's method, and our own script averages over energy, so counts and shares are approximate.", "A shell's centre is the mean energy of the middle 80% of its filled states, over all its element's atoms, and its marks are the means around their 10% and 90% points. Its count includes its share of the bonds, so a formally empty shell has one too.", "Energies are from the valence-band top, and states are counted down to −17 eV. A shell may have gaps between its marks, so its centre is a mean and needn't be a level. Weight in a distant band can pull a mark far out, and the centre too.", "The shares of the highest filled and the lowest empty state are means over any states that are degenerate with them. Those within 0.3 eV can differ, since a flatter band nearby can outweigh that state.", "The rest of the states lies in shells that aren't named, such as most elements' outer s, or in no orbital, as between the atoms. Most metals' empty p shells aren't projected on, so their neighbours' counts and shares take in part of that weight.", "These states are calculated without spin–orbit coupling, which would split Sb 5p and Sn 5p, and could mix or swap the make-up of the band edges.", "The remaining notes are on the crystal's structure and ground state.", "Nearly all the compounds of Fr from which the hull is built are copies of like elements' compounds, so a missing competing phase is likelier than usual.", "The ground state's two gaps alone don't show whether spin–orbit coupling has inverted the bands.", "With spin–orbit coupling a gap in r²SCAN+rVV10 is usually too narrow, unless the bands are inverted, so it needn't be nearer the real one than the gap without."], "caution": "The crystal's structure or ground state is in some doubt; see the notes after the results.", "structure": {"cell": {"a": 4.473, "c": 14.483}, "sites": [["Fr", "2b", "1/3", "2/3", 0], ["Sn", "2a", 0, 0, 0.2091], ["Sb", "2b", "1/3", "2/3", 0.3042]], "relaxed_in": "r²SCAN+rVV10", "starting_structure": "a guess, made by putting other elements into another crystal's structure, with its cell estimated from like compounds, by learned potentials and a fit to DFT's volumes"}, "values": {"filled_shells": {"Sn 5s": {"electrons_per_atom": 1.7, "centre_eV": -6.98, "lower_mark_eV": -10.4, "upper_mark_eV": -2.9}, "Sn 5p": {"electrons_per_atom": 2.6, "centre_eV": -2.64, "lower_mark_eV": null, "upper_mark_eV": -1.0}, "Sb 5s": {"electrons_per_atom": 1.7, "centre_eV": -9.26, "lower_mark_eV": -10.8, "upper_mark_eV": -5.4}, "Sb 5p": {"electrons_per_atom": 3.6, "centre_eV": -2.54, "lower_mark_eV": -6.5, "upper_mark_eV": -1.0}}, "shares_within_0.3_eV_of_the_valence_band_top_percent": {"Sb 5p": 52, "Sn 5p": 23, "Sn 5s": 11, "Sb 5s": 1, "the rest": 13}, "shares_within_0.3_eV_of_the_conduction_band_bottom_percent": {"Sn 5p": 32, "Sb 5p": 17, "Sb 5s": 15, "Sn 5s": 9, "the rest": 28}, "shares_of_the_highest_filled_state_percent": {"Sb 5p": 60, "Sn 5s": 16, "Sn 5p": 15, "the rest": 9}, "shares_of_the_lowest_empty_state_percent": {"Sn 5p": 43, "Sb 5p": 17, "Sb 5s": 15, "Sn 5s": 1, "the rest": 24}}, "ground_state": {"method": "r²SCAN+rVV10", "program": "our DFT code", "energy_above_hull_meV_per_atom": 0, "magnetic_order": "none"}, "notes_on_the_results": {"notes": ["Part of Sn 5p lies far down, among the s bands, which pull its lower mark down to −8.2 eV, so that isn't given as a value.", "The remaining notes are on the crystal's structure and ground state.", "In r²SCAN+rVV10, a gap as narrow as this crystal's is often half the real one, or less."]}, "run_times": {"this_property": ["Our DFT code, r²SCAN+rVV10 single point with density of states (6 atoms, 192 k-points, 784-point k-mesh for the density of states): 31 s on 16 vCPUs (Intel Xeon)."]}}